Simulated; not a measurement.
{"formula": "Cs12PaO7", "space_group": "R-3", "property": "magnetic ground state among collinear orders", "method": {"name": "r²SCAN+rVV10", "program": "dft", "known_error": "On oxides and halides that come out as metals without a U in our tests, it told rightly whether a magnet has a net moment or is an antiferromagnet in 25 of 44, and gave moments to 32 of 38 that have no magnetic order. Its competing phases and elements may have used any of our builds. Put on one zero, their energies agreed within 0.13 meV per atom in nine of ten, but about one magnetic run in fifty ended in another state."}, "notes": ["The moments are spins alone, and a site's is that within a sphere whose radius is about 0.4 of its atom's shortest bond.", "A label such as Cs1 counts that element's sites, in the structure's order.", "The values leave out spin–orbit coupling.", "Few compounds of Pa have been made, so a missing competing phase is likelier than usual.", "Without a U, r²SCAN+rVV10 can turn an insulating oxide or halide with moments into a metal."], "caution": "Some of these results are doubtful; see the notes after them.", "structure": {"cell": {"a": 17.437, "c": 10.197}, "sites": [["Cs", "18f", 0.0335, 0.1394, 0.3269], ["Cs", "18f", 0.0786, 0.8251, 0.0069], ["Pa", "3a", 0, 0, 0], ["O", "3b", 0, 0, 0.5], ["O", "18f", 0.0282, 0.1161, 0.8788]], "relaxed_in": "r²SCAN+rVV10", "starting_structure": "a guess, made by putting other elements into another crystal's structure, and relaxing or resizing it with learned potentials"}, "values": {"magnetic_order": "antiferromagnetic", "kind_of_order_is_decided_in_this_method": true, "net_moment_μB_per_formula_unit": 0.0, "site_moments_μB": {"Cs1": [0.01, -0.01], "Cs2": [0.01, -0.01]}, "list_of_orders": [{"order": "spins opposed in none of the Cs1–Cs1 pairs at 3.81 Å, none of the Cs2–Cs2 pairs at 3.92 Å, all of the Cs1–Cs2 pairs at 3.97 Å, all at 4.12 Å, all at 5.58 Å, all at 5.61 Å and none of the Cs1–Cs1 pairs at 5.64 Å", "energy_meV_per_magnetic_atom": -5.4}, {"order": "the ground state's order (spins opposed in none of the Cs1–Cs1 pairs at 3.81 Å, all of the Cs2–Cs2 pairs at 3.92 Å, all of the Cs1–Cs2 pairs at 3.97 Å, none at 4.12 Å, all at 5.58 Å, none at 5.61 Å and all of the Cs1–Cs1 pairs at 5.64 Å)", "energy_meV_per_magnetic_atom": -4.4}, {"order": "spins opposed in all of the Cs1–Cs2 pairs at 4.12 Å, none at 5.58 Å, none at 5.61 Å and none of the Cs1–Cs1 pairs at 5.64 Å", "energy_meV_per_magnetic_atom": -3.8}, {"order": "parallel spins", "energy_meV_per_magnetic_atom": 0}]}, "ground_state": {"method": "r²SCAN+rVV10", "program": "dft", "energy_above_hull_meV_per_atom": 10}, "notes_on_the_results": {"notes": ["By their coarse meshes of k-points, the list's energies can be several meV off.", "Spins are parallel out to 3.81 Å, and opposed in all of the Cs2–Cs2 pairs at 3.92 Å and in all of the Cs1–Cs2 pairs at 3.97 Å. Each spin is spread over several atoms or lies between them. The spin density's absolute value adds up to 2.05 μB per formula unit, and the moments within atomic spheres, without their signs, to 0.10. The state that counts as parallel spins has a net moment of 2.09 μB per formula unit. DFT often gives a metal weak moments that the real one lacks, so this one's may not be real.", "This is the lowest state found from 16 collinear starts. The list's distances and energies, per Cs, are from rougher runs with fewer k-points, on the structure relaxed from parallel spins. With the full k-points, and relaxed only where that promised a gain, this state lies 6.7 meV per Cs below parallel spins. Relaxing this order promised next to no gain, so its structure is the one to which the parallel start relaxed. Most of the moment lies outside the spheres of the atoms that count as magnetic, so these energies aren't couplings between those atoms' spins. The list leaves out the starts that lost their opposed spins, or that were compared only on other k-points, and some higher states. With the full k-points, the start that is lowest in the list ends 2.9 meV per Cs above this order, before either is relaxed. On the structure relaxed from parallel spins, this order lies 6.7 meV per Cs below them with the full k-points, and 6.8 below them with a finer mesh.", "The ground state's Fermi level lies about 1.0 eV above a gap of about 0.6 eV, with 3 electrons between them for every 20 atoms. DFT can miss strong correlation in the 5f bands of protactinium, so the real states at the Fermi level may be quite different."]}}